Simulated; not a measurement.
{"series": "The 180° wall on (11-20), the armchair inversion boundary, in ZnO alloyed with Be, in arrangement 1", "what_changes": "the share of its Zn that is replaced", "about": "These values are gathered from the members' own records, and the series may have further members that aren't given here. A pair of members is compared in the methods that have both. The methods disagree on it if two put it in opposite orders, each by more than any stated margin, and it's otherwise too close to tell if one is within that margin. Signs are counted likewise. A percentage is null where the mean size is within the margin. Agreement between methods doesn't show that they're right.", "quantities": [{"quantity": "the wall's energy, in mJ/m²", "methods_and_checks": ["Plane-wave PAW DFT at 0 K in the DFT code. The structures are r²SCAN+rVV10's, and the other methods are single points on those, scaled to their own lattices. No directly measured wall energy was found to check these against."], "members": [{"member": "8.3%", "r²SCAN+rVV10": 218.0, "r²SCAN": 198.0, "PBEsol": 193.0, "LDA": 223.0, "HSE06": 174.0}, {"member": "16.7%", "r²SCAN+rVV10": 238.0, "r²SCAN": 217.0, "PBEsol": 212.0, "LDA": 244.0, "HSE06": 191.0}, {"member": "25.0%", "r²SCAN+rVV10": 237.0, "r²SCAN": 209.0, "PBEsol": 212.0, "LDA": 253.0, "HSE06": 169.0}], "agreement": {"margin": 10.0, "all methods": {"on_each_member's_sign": {"agree": 3, "disagree": 0}, "on_each_pair's_order": {"agree": 1, "disagree": 0, "too_close_to_tell": 2}}, "r²SCAN against r²SCAN+rVV10": {"on_each_member's_sign": {"agree": 3, "disagree": 0}, "on_each_pair's_order": {"agree": 2, "disagree": 0, "too_close_to_tell": 1}, "mean_difference": -23.0, "mean_absolute_difference_as_percent_of_the_mean_size": 10.0, "mean_absolute_difference_in_changes_between_members_as_percent_of_their_mean_size": 40.0}, "PBEsol against r²SCAN+rVV10": {"on_each_member's_sign": {"agree": 3, "disagree": 0}, "on_each_pair's_order": {"agree": 2, "disagree": 0, "too_close_to_tell": 1}, "mean_difference": -25.3, "mean_absolute_difference_as_percent_of_the_mean_size": 11.0, "mean_absolute_difference_in_changes_between_members_as_percent_of_their_mean_size": 5.0}, "LDA against r²SCAN+rVV10": {"on_each_member's_sign": {"agree": 3, "disagree": 0}, "on_each_pair's_order": {"agree": 2, "disagree": 0, "too_close_to_tell": 1}, "mean_difference": 9.0, "mean_absolute_difference_as_percent_of_the_mean_size": 3.9, "mean_absolute_difference_in_changes_between_members_as_percent_of_their_mean_size": 55.0}, "HSE06 against r²SCAN+rVV10": {"on_each_member's_sign": {"agree": 3, "disagree": 0}, "on_each_pair's_order": {"agree": 1, "disagree": 0, "too_close_to_tell": 2}, "mean_difference": -53.0, "mean_absolute_difference_as_percent_of_the_mean_size": 22.9, "mean_absolute_difference_in_changes_between_members_as_percent_of_their_mean_size": 120.0}}}, {"quantity": "the mean barrier to one step of the wall, in mJ/m²", "methods_and_checks": ["Plane-wave PAW DFT at 0 K in the DFT code. The structures are r²SCAN+rVV10's, and the other methods are single points on those, scaled to their own lattices. These barriers are for a periodic cell, and none has been checked against a measurement. In AlN eight defects' effects on one changed by 100% of their mean size, on average, in a cell of twice the area. The wall was held flat, so that all the rows of atoms in one plane reverse together. A wall that moves row by row meets lower barriers."], "members": [{"member": "8.3%", "r²SCAN+rVV10": 137.0, "r²SCAN": 135.0, "PBEsol": 137.0, "LDA": 153.0, "HSE06": 134.0}, {"member": "16.7%", "r²SCAN+rVV10": 153.0, "r²SCAN": 154.0, "PBEsol": 153.0, "LDA": 166.0, "HSE06": 160.0}, {"member": "25.0%", "r²SCAN+rVV10": 178.0, "r²SCAN": 178.0, "PBEsol": 174.0, "LDA": 188.0, "HSE06": 184.0}], "agreement": {"margin": 10.0, "all methods": {"on_each_member's_sign": {"agree": 3, "disagree": 0}, "on_each_pair's_order": {"agree": 3, "disagree": 0}}, "r²SCAN against r²SCAN+rVV10": {"on_each_member's_sign": {"agree": 3, "disagree": 0}, "on_each_pair's_order": {"agree": 3, "disagree": 0}, "mean_difference": -0.333, "mean_absolute_difference_as_percent_of_the_mean_size": 0.6, "mean_absolute_difference_in_changes_between_members_as_percent_of_their_mean_size": 7.3}, "PBEsol against r²SCAN+rVV10": {"on_each_member's_sign": {"agree": 3, "disagree": 0}, "on_each_pair's_order": {"agree": 3, "disagree": 0}, "mean_difference": -1.33, "mean_absolute_difference_as_percent_of_the_mean_size": 0.9, "mean_absolute_difference_in_changes_between_members_as_percent_of_their_mean_size": 9.8}, "LDA against r²SCAN+rVV10": {"on_each_member's_sign": {"agree": 3, "disagree": 0}, "on_each_pair's_order": {"agree": 3, "disagree": 0}, "mean_difference": 13.0, "mean_absolute_difference_as_percent_of_the_mean_size": 8.3, "mean_absolute_difference_in_changes_between_members_as_percent_of_their_mean_size": 14.6}, "HSE06 against r²SCAN+rVV10": {"on_each_member's_sign": {"agree": 3, "disagree": 0}, "on_each_pair's_order": {"agree": 3, "disagree": 0}, "mean_difference": 3.33, "mean_absolute_difference_as_percent_of_the_mean_size": 3.4, "mean_absolute_difference_in_changes_between_members_as_percent_of_their_mean_size": 24.4}}}]}